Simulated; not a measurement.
{"property": "how strain changes a point defect's energies", "host": "rhombohedral LaAlO3", "formula": "LaAlO3", "defect": "Si on a site of Al paired with an interstitial H", "symbol": "Si_Al–H_i", "method": "Plane-wave PAW DFT, in a supercell of 160 sites with one k-point away from Γ, Gaussian smearing of 0.01 eV and no symmetry, at 0 K and without vibrations, dispersion or spin–orbit coupling. Each charge starts from its own lowest site, structure and spin, which a search of many sites, rebonded shapes and random moves had found in r²SCAN and HSE06, without strain and with an older build. HSE06 relaxed the atoms to 0.005 eV/Å without strain, and to 0.01 at each strain of the series. DD-r²SCAN and r²SCAN each moved the atoms again, without strain. Each method has its own lattice and elastic constants, and its cutoff's middle is 510 eV in HSE06, 570 eV in DD-r²SCAN and 570 eV in r²SCAN. DD-r²SCAN is a dielectric-dependent global hybrid on r²SCAN, whose 22.6% of exact exchange is the inverse of r²SCAN's optical permittivity. Each relaxed cell was searched for lower electronic states. A strained one starts from the unstrained structure and magnetic order, so another form may come lower under strain. Dipoles come from the stress less the perfect supercell's, averaged over the defect's own symmetry.", "known_error": "Against measurements, and as a share of their mean size, HSE06 missed the volumes of 12 dopants in Si, Ge, GaAs and diamond by 20% on average, the pressure shifts of 16 levels in Si, Ge, GaAs and InP by 19%, and the traceless dipoles of 6 defects in Si and diamond by 26%, with every clear sign right. Most of those levels' shifts are largely the band's own. No other host was checked, and so no oxide or nitride.", "definitions": "Strain and stress are positive in tension. The conventional cell's a lies along x and its b in the plane of x and y, and tensors are listed as xx, yy, zz, yz, xz and xy. The elastic dipole is minus the formation energy's slope in the strain, with the atoms' chemical potentials fixed. The relaxation volume is that energy's slope in the pressure, where 1 Å³ is 6.24 meV/GPa. It's the crystal's change of volume at a fixed number of sites. An atom's listed neighbours are only its nearest, and may leave out bonds that are over about a tenth longer. Under biaxial strain the crystal is a film on the named plane with a free face, and under uniaxial stress a bar along the named direction with free sides, both by linear elasticity. Slopes are for the printed orientation under each equivalent plane or direction. The series takes at each sign the one that lowers the energy most, as if the defect could turn. The values hold only for the printed form and its copies under the host's symmetry. Any form on an unlike site or along an unlike bond wasn't strained, though it can lie close in energy and have slopes of the other sign.", "notes": ["This host's stress is far from linear in a strain of 1%, so its elastic constants, and the volumes and slopes that rest on them, are rough.", "By the search it can also take the charge +2, at which it wasn't strained.", "At a uniaxial strain of +1% in HSE06, the charge 0 may have changed its form, as its energy is 16 meV higher than the stresses account for.", "The series has no value for the charge 0 at a biaxial strain of -2%, since the whole supercell distorted, so the strained host may not be stable around it."], "host_crystal": {"space_group": "R-3c", "a_b_c_Å": {"HSE06": [5.359, 5.359, 13.07], "DD-r²SCAN": [5.341, 5.341, 13.046], "r²SCAN": [5.369, 5.369, 13.111]}, "volume_per_atom_Å3": {"HSE06": 10.83, "DD-r²SCAN": 10.74, "r²SCAN": 10.91}, "bulk_modulus_GPa": {"HSE06": 200, "DD-r²SCAN": 211, "r²SCAN": 200}, "elastic_constants_in_HSE06_GPa": {"C11": 333, "C12": 166, "C13": 95, "C14": 47, "C24": -47, "C33": 425, "C44": 115, "C56": 47, "C66": 83}, "band_gap_eV": {"HSE06": 5.46, "DD-r²SCAN": 6.22, "r²SCAN": 4.39}, "gap_under_pressure_meV_per_GPa": {"HSE06": -9.1, "DD-r²SCAN": -8.3, "r²SCAN": -5.9}}, "states": [{"charge": 0, "net_spin_μB": 0, "structure_in_HSE06": {"point_group_within_0.1_Å": "1", "in_words": "One Si has 6 O at 1.71 to 1.83 Å, and lies on a site of Al, which in the perfect crystal has 6 neighbours at a mean 1.90 Å. One H lies between the sites, with 1 Al at 1.81 Å, 2 O at 1.99 to 2.00 Å and 2 La at 2.09 Å. One O has 1 Si at 1.71 Å, 1 H at 1.99 Å, 1 La at 2.32 Å and 1 La at 2.48 Å, and lies 0.67 Å from a site of O, which in the perfect crystal has 6 neighbours at a mean 2.42 Å. The host's other largest moves are O by 0.46 Å and O by 0.42 Å.", "nearest_atoms_Å": ["Si 0.26 -1.28 -0.64", "O 0.42 -0.12 0.61", "H -0.72 1.40 0.03", "O 0.29 -2.62 -1.82", "Al 0.14 2.01 1.50", "O -0.98 -2.18 0.35", "O 1.43 -0.34 -1.69", "O 1.64 -2.13 0.20", "O -1.12 -0.51 -1.57", "O -1.14 3.25 0.65", "La 0.21 1.93 -1.77", "La -2.48 0.35 0.45", "La 0.21 -1.19 2.67", "La 2.85 0.35 0.46"]}, "Bader_charges_and_volumes_in_HSE06": "Si +3.31 e and 2.6 Å³; H -0.60 e and 4.8 Å³; O -1.54 e and 10.7 Å³; the perfect host's Al +2.59 e and 3.1 Å³; the perfect host's La +2.19 e and 16.3 Å³; the perfect host's O -1.59 e and 11.6 Å³", "elastic_dipole_eV": {"HSE06": [-2.9, 14.2, 2.6, 0.2, -0.5, -10.9], "DD-r²SCAN": [-1.7, 13.7, 1.3, 0.3, -0.5, -9.9], "r²SCAN": [-2.1, 13.3, 1.5, 0.4, -0.3, -9.9]}, "relaxation_volume_Å3": {"HSE06": 3.7, "DD-r²SCAN": 3.4, "r²SCAN": 3.4}, "slopes_of_the_formation_energy": {"meV_per_%_of_biaxial_strain": {"(0 0 1)": {"HSE06": -101, "DD-r²SCAN": -114, "r²SCAN": -105}}, "meV_per_%_of_strain_under_uniaxial_stress": {"[1 0 0]": {"HSE06": 112, "DD-r²SCAN": 93, "r²SCAN": 99}, "[1 1 0]": {"HSE06": 55, "DD-r²SCAN": 42, "r²SCAN": 47}, "[0 1 0]": {"HSE06": -233, "DD-r²SCAN": -216, "r²SCAN": -216}}}}], "agreement_of_the_methods": "Each of the defect's volumes and slopes has 3 methods. Of the 5 that aren't close to zero, they agree on every sign, and their range is a median 12% of the largest size.", "series_in_HSE06": {"hydrostatic_pressure": {"volume_change_%": [-1.5, 0.0, 1.5], "pressure_GPa": [3.1, 0.0, -2.89], "band_gap_eV": [5.426, 5.456, 5.486], "charge_0": {"change_in_formation_energy_meV": [66, 0, -75], "mean_distance_from_Si_to_its_6_nearest_O_Å": [1.796, 1.802, 1.809], "mean_distance_from_H_to_its_1_nearest_Al_Å": [1.832, 1.811, 1.793]}}, "biaxial_strain_on_(0 0 1)": {"strain_%": [-2.0, -1.0, 0.0, 1.0, 2.0], "stress_GPa": [-9.81, -4.72, 0.0, 4.4, 8.5], "volume_change_per_unit_strain": 1.55, "band_gap_eV": [5.244, 5.36, 5.456, 5.516, 5.526], "charge_0": {"change_in_formation_energy_meV": [null, 72, 0, -121, -274], "mean_distance_from_Si_to_its_6_nearest_O_Å": [null, 1.797, 1.802, 1.808, 1.815], "mean_distance_from_H_to_its_1_nearest_Al_Å": [null, 1.893, 1.811, 1.767, 1.734]}}, "uniaxial_stress_along_[1 0 0]_unless_another_is_named": {"strain_%": [-1.0, 0.0, 1.0], "stress_GPa": [-2.82, 0.0, 3.0], "volume_change_per_unit_strain": 0.34, "band_gap_eV": [4.99, 5.456, 5.163], "charge_0": {"direction": ["[1 0 0]", null, "[0 1 0]"], "change_in_formation_energy_meV": [-77, 0, -185], "mean_distance_from_Si_to_its_6_nearest_O_Å": [1.8, 1.802, 1.803], "mean_distance_from_H_to_its_1_nearest_Al_Å": [1.811, 1.811, 1.782]}}}, "run_times": ["HSE06 relaxation and search for lower states of the perfect supercell, in the DFT code (160 atoms): 37 s on one H200.", "HSE06 relaxation and search for lower states, in the DFT code (161 atoms): 34 s on one H100.", "HSE06 relaxations and searches for lower states under strain of the perfect supercell, in the DFT code, 4 runs (160 atoms): 52 to 96 s each on one H200.", "HSE06 relaxations and searches for lower states under strain, in the DFT code (161 atoms): 208 s on one H100.", "DD-r²SCAN relaxation and search for lower states of the perfect supercell, in the DFT code (160 atoms): 49 s on one H200.", "DD-r²SCAN relaxation and search for lower states, in the DFT code (161 atoms): 43 s on one H100.", "r²SCAN relaxation and search for lower states of the perfect supercell, in the DFT code (160 atoms): 339 s on 8 vCPUs (AMD EPYC).", "r²SCAN relaxation and search for lower states, in the DFT code (161 atoms): 308 s on 8 vCPUs (AMD EPYC 9755)."]}